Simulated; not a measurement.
{"formula": "Ba3AgGa2", "space_group": "Cmmm", "property": "plasma frequency and Fermi velocity", "method": {"name": "r²SCAN", "program": "The DFT code and BoltzTraP2 26.3.1", "known_error": "In our tests on 28 metals, its plasma frequencies missed the measured ones by 13% in the median and were mostly too high, most of all in the magnets Fe and FeSn, at 1.7 and 2.6 times the measured."}, "notes": ["BoltzTraP2 interpolated the bands from 190 irreducible k-points. The sums over the Fermi surface are at 300 K, without spin–orbit coupling. The plasma frequency is Drude's, unscreened. All electrons are taken to have one mean free path λ, which isn't calculated. Correlations that make electrons heavier are left out."], "values": {"plasma_frequency_eV": 3.58, "rms_fermi_velocity_1e5_m_per_s": 5.81, "resistivity_times_mean_free_path_1e-16_ohm_m2": 23.0, "lowest_plasma_frequency_eV": 2.7, "highest_plasma_frequency_eV": 4.18, "resistivity_times_mean_free_path_along_best_axis_1e-16_ohm_m2": 16.5, "resistivity_times_mean_free_path_along_worst_axis_1e-16_ohm_m2": 42.1}, "structure": {"cell": {"a": 5.704, "b": 17.29, "c": 4.122}, "sites": [["Ba", "2a", 0, 0, 0], ["Ba", "4i", 0, 0.3369, 0], ["Ag", "2c", 0.5, 0, 0.5], ["Ga", "4j", 0, 0.1774, 0.5]], "relaxed_in": "r²SCAN", "starting_structure": "a guess, made by putting other elements into a known structure and scaling its cell"}, "ground_state": {"method": "r²SCAN", "program": "dft", "energy_above_hull_meV_per_atom": 94, "magnetic_order": "none"}, "notes_on_the_results": {"notes": ["The plasma frequency is 4.18 eV along c, 3.70 along a and 2.70 along b, with a root mean square of 3.58. On their own k-mesh, these sums have 0.49 states per eV and atom at the Fermi level.", "The resistivity times λ is 16.5 × 10⁻¹⁶ Ω m² along c, 21.8 along a and 42.1 along b, with a harmonic mean of 23.0."]}, "run_times": {"this_property": ["r²SCAN single point with band energies (6 atoms, 240 k-points, bands at 79 k-points): 17 s on 4 vCPUs (AMD EPYC).", "r²SCAN single point with band energies, 2 runs (6 atoms, 240 k-points): 10 s (bands at 190 k-points) and 11 s (bands at 320 k-points) on 16 vCPUs (AMD EPYC).", "BoltzTraP2, band interpolation and Boltzmann transport, 2 runs (6 atoms, 6 bands): 3 s (79 irreducible k-points) and 3 s (190 irreducible k-points) on 4 vCPUs (AMD EPYC).", "Together these used 7.1 vCPU-minutes."]}}